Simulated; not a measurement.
{"formula": "Ba4N2BrCl", "space_group": "R-3m", "property": "effective masses", "method": {"name": "r²SCAN+rVV10 without spin–orbit coupling or phonons, as the bare bands' conductivity masses, averaged over each edge's carriers at 300 K", "program": "The DFT code and BoltzTraP2 26.3.1", "known_error": "In our tests against HSE06 with spin–orbit coupling, r²SCAN's mean masses were 8% off for the electrons of 12 semiconductors and 13% off for the holes of nine, which were mostly too light."}, "notes": ["A carrier's mass is the harmonic mean over directions.", "The distance to the next band is the least at one k-point, among the states within 0.1 eV of the edge.", "Coordinates of k are in the reciprocal axes of the conventional cell.", "The remaining notes are on the crystal's structure and ground state.", "The gap in r²SCAN+rVV10 is typically 20 to 30% too narrow, by our tests."], "values": {"electron_mass_mₑ": 0.57, "electron_masses_by_direction_mₑ": {"in the ab plane": 0.54, "along c": 0.65}, "electron_density_of_states_mass_mₑ": 1.3, "effective_density_of_conduction_states_at_300_K_per_cm3": 3.9e+19, "conduction_bottom_at": "zone-boundary point k = (0, 0.5, 1)", "distance_to_the_next_conduction_band_eV": 0.33, "hole_mass_mₑ": 2.1, "hole_masses_by_direction_mₑ": {"in the ab plane": 1.8, "along c": 3.2}, "hole_density_of_states_mass_mₑ": 5.1, "effective_density_of_valence_states_at_300_K_per_cm3": 2.9e+20, "valence_top_at": "zone-boundary point k = (0, 0.5, 1)", "distance_to_the_next_valence_band_eV": 0.01}, "structure": {"cell": {"a": 4.092, "c": 46.367}, "sites": [["Ba", "6c", 0, 0, 0.1168], ["Ba", "6c", 0, 0, 0.3869], ["N", "6c", 0, 0, 0.2482], ["Br", "3a", 0, 0, 0], ["Cl", "3b", 0, 0, 0.5]], "relaxed_in": "r²SCAN+rVV10", "starting_structure": "a guess, made by putting other elements into another crystal's structure, and relaxing or resizing it with learned potentials"}, "ground_state": {"method": "r²SCAN+rVV10", "program": "dft", "energy_above_hull_meV_per_atom": 4, "magnetic_order": "none"}, "run_times": {"this_property": ["r²SCAN+rVV10 single point with band energies (8 atoms, 49 k-points, bands at 30 k-points): 8 s on 4 vCPUs (Intel Xeon).", "r²SCAN+rVV10 single point with band energies, 5 runs (8 atoms, 49 k-points): from 3 s (bands at 118 k-points) to 14 s (bands at 320 k-points) on 16 vCPUs, summing to 46 s.", "BoltzTraP2, band interpolation and Boltzmann transport (8 atoms, 8 bands, 524 irreducible k-points): 15 s on 4 vCPUs (Intel Xeon).", "Together these used 14 vCPU-minutes."]}}